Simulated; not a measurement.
{"property": "ideal tensile strength", "host": "WC", "host_structure": "WC-type", "load": "tension along [0 0 0 1]", "hydrostatic_pressure_GPa": 8, "series": ["The ideal strength of WC-type WC in tension along [0 0 0 1], by pressure"], "definition": "The crystal is stretched along [0 0 0 1], which is z, with its atoms and the other five stresses relaxed. The x axis is along [2 -1 -1 0]. The pressure, which is negative in tension, is applied first and kept. Strains are from that state, and stresses are beyond it. The ideal strength is the first peak of the true stress against the engineering strain, along a path that keeps the cell's periodicity and the symmetry that the load leaves. It is an upper bound for a crystal with no defects, and real ones usually fail far below it.", "method": "r²SCAN, PBEsol and RPBE each relaxed the crystal and followed its own path, in VASP 6.6.1 (a patched build), in a cell of 2 atoms with 9,261 k-points and Methfessel–Paxton smearing of 0.2 eV. All values are from plane waves to 600 eV and the PAW datasets W_sv_GW and C_GW_new. Stresses were corrected for the basis's Pulay stress. An optimiser of ours relaxed whatever the load's symmetry leaves free, until what was left should change the stress by about 1% or 0.02 GPa, though a point, even the peak, can be some 6% high where the crystal is about to give way. The highest point was then nudged, within that symmetry, and relaxed again more tightly. A fall of under 2% or 0.12 GPa isn't counted as a peak. The peak is the highest calculated point, so its strain can be off by half a step, and its stress can be about 2% low. The runs had no spin, and at the highest stress a start from parallel moments found no lower state. r²SCAN's path was tested near its highest stress, and further back if it was unstable there. The test took the phonons by finite displacements (Phonopy), at the 16 wavevectors of a supercell of 32 atoms with 256 k-points, and long waves in every direction from the elastic constants under that stress. It misses instabilities at other wavevectors, and any that has healed by that strain. Wavevectors are in the conventional cell's reciprocal vectors. A long wave's stiffness isn't given where a phonon at Γ is imaginary. There is no spin–orbit coupling, zero-point motion or temperature.", "known_errors": "Values of this sort haven't been checked against measurements. In a sample of cases, a finer k-mesh with less smearing moved most peaks by under 1%, but several metals' by up to 7%. Where a curve pauses, the mesh can also decide whether that pause counts as the first peak, and so change the value severalfold. Single points in a second code, our DFT code, on the same structures gave most peak stresses within 2%, and all over 1 GPa within 6%. A metal's first slope is less certain than its peak. ", "peak_stress_GPa": {"r2SCAN": 119.0, "PBEsol": 116.7, "RPBE": 108.2}, "agreement": "The methods span 10.8 GPa, or 9% of their mean size.", "strain_at_the_peak_percent": {"r2SCAN": 27.5, "PBEsol": 30.0, "RPBE": 27.5}, "how_the_path_ends": {"r2SCAN, PBEsol and RPBE": "The stress passes through a smooth peak."}, "earlier_instability": "In r²SCAN the path becomes unstable at about 13.1% strain and 90.8 GPa, which is 76% of its highest stress, by a soft phonon at Γ. Beyond that the crystal would leave this path. It may fail there, or turn into a less symmetric form that carries more, which wasn't followed.", "unstrained_crystal": {"space_group": "P-6m2 (187)", "conventional_cell_to_which_the_indices_refer": {"r2SCAN": {"a_ang": 2.892, "c_ang": 2.821, "gamma": 120.0}, "PBEsol": {"a_ang": 2.88, "c_ang": 2.813, "gamma": 120.0}, "RPBE": {"a_ang": 2.912, "c_ang": 2.841, "gamma": 120.0}}, "structure_r2SCAN": {"cell_ang": [[2.892, 0.0, 0.0], [-1.446, 2.504, 0.0], [0.0, 0.0, 2.821]], "atoms_ang": ["W 0.000 0.000 0.000", "C 0.000 1.670 1.410"]}}, "path_r2SCAN": {"columns": ["strain_percent", "stress_GPa", "enthalpy_meV_per_atom", "volume_change_percent", "strain_along_x_percent", "strain_along_y_percent", "the_W–C_bond_that_stretches_most_ang"], "rows": ["0.0 | 0.0 | 0.0 | 0.0 | 0.0 | 0.0 | 2.186", "1.0 | 9.59 | 3.1 | 0.6 | -0.2 | -0.2 | 2.192", "2.5 | 23.1 | 18.7 | 1.6 | -0.5 | -0.5 | 2.203", "5.0 | 43.4 | 71.3 | 3.2 | -0.8 | -0.8 | 2.221", "7.5 | 60.7 | 152.8 | 4.9 | -1.2 | -1.2 | 2.24", "10.0 | 75.6 | 258.6 | 6.5 | -1.6 | -1.6 | 2.26", "12.5 | 88.3 | 384.9 | 8.2 | -1.9 | -1.9 | 2.28", "15.0 | 98.8 | 528.0 | 9.9 | -2.3 | -2.3 | 2.301", "17.5 | 107.2 | 684.6 | 11.5 | -2.6 | -2.6 | 2.322", "20.0 | 113.0 | 850.8 | 13.1 | -2.9 | -2.9 | 2.343", "22.5 | 116.5 | 1022.6 | 14.4 | -3.4 | -3.4 | 2.364", "25.0 | 118.2 | 1196.6 | 15.6 | -3.8 | -3.8 | 2.384", "27.5 | 119.0 | 1370.8 | 16.9 | -4.2 | -4.2 | 2.406", "30.0 | 118.9 | 1543.9 | 18.1 | -4.7 | -4.7 | 2.428", "32.5 | 117.3 | 1714.4 | 19.4 | -5.1 | -5.1 | 2.45", "35.0 | 114.5 | 1879.9 | 20.4 | -5.6 | -5.6 | 2.472"]}, "tests_of_stability_r2SCAN": {"columns": ["strain_percent", "lowest_phonon", "stiffness_of_the_softest_long_wave_GPa"], "rows": ["10.0 | 3.24 THz at q = (0, 0, 0.25) | 210.7", "12.5 | 3.06 THz at q = (0, 0, 0.25) | 175.7", "15.0 | 7.57i THz at Γ | –", "22.5 | 11.11i THz at Γ | –"]}, "path_PBEsol_strain_percent_and_stress_GPa": "0.0 0.0; 1.0 9.35; 2.5 22.5; 5.0 42.2; 7.5 59.1; 10.0 73.5; 12.5 86.1; 15.0 96.5; 17.5 104.6; 20.0 110.0; 22.5 113.2; 25.0 115.1; 27.5 116.4; 30.0 116.7; 32.5 115.6; 35.0 113.5", "path_RPBE_strain_percent_and_stress_GPa": "0.0 -0.01; 1.0 8.81; 2.5 21.2; 5.0 39.8; 7.5 55.6; 10.0 69.2; 12.5 80.8; 15.0 90.4; 17.5 97.9; 20.0 102.9; 22.5 105.8; 25.0 107.4; 27.5 108.2; 30.0 108.1; 32.5 106.7; 35.0 104.2", "at_the_highest_stress_r2SCAN": {"space_group": "P-6m2 (187)", "stresses_xx_yy_zz_yz_xz_xy_GPa_tension_positive": [-0.04, -0.04, 119.0, 0.0, 0.0, 0.0], "bonds_in_the_cell_with_their_lengths_unstrained_and_here_ang": ["6 W–C: 2.19 to 2.41"], "structure": {"cell_ang": [[2.769, 0.0, 0.0], [-1.384, 2.398, 0.0], [0.0, 0.0, 3.596]], "atoms_ang": ["W 0.000 0.000 0.000", "C 0.000 1.599 1.798"]}}, "run_times": ["r²SCAN relaxation of the crystal, in VASP, 2 runs (2 atoms): 114 to 256 s each on 16 vCPUs (AMD EPYC).", "r²SCAN relaxations along the path, in VASP (2 atoms): 621 s on 16 vCPUs (AMD EPYC).", "r²SCAN single point at the peak, and a trial of moments, in VASP (2 atoms): 109 s on 16 vCPUs (AMD EPYC).", "r²SCAN phonons and stiffness of the unstrained crystal, in VASP (32 atoms): 1,684 s on 32 vCPUs (Intel Xeon).", "r²SCAN phonons and stiffness of the strained crystal, in VASP, 4 runs (32 atoms): 3,729 to 8,182 s each on 32 vCPUs (AMD EPYC).", "PBEsol relaxation of the crystal, in VASP (2 atoms): 80 s on 16 vCPUs (AMD EPYC).", "PBEsol relaxations along the path, in VASP (2 atoms): 370 s on 16 vCPUs (AMD EPYC).", "RPBE relaxation of the crystal, in VASP (2 atoms): 58 s on 16 vCPUs (AMD EPYC).", "RPBE relaxations along the path, in VASP (2 atoms): 278 s on 16 vCPUs (AMD EPYC)."]}